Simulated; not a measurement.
{"reaction": "Ti(CH3)2Cp2 + HCl → Ti(CH3)2CpCl + CpH", "what": "Protolysis in the gas: the Cl of HCl takes the place of Cp on Ti, and that leaves with its H.", "abbreviations": {"CpH": "cyclopentadiene, C5H6", "Cp": "cyclopentadienyl, C5H5"}, "about": "One reaction of two uncharged molecules in the gas. The first is a precursor for atomic layer or chemical vapour deposition, a fragment of one or the product of its earlier exchanges, and the other a co-reactant, etchant, by-product or radical that it may meet. Such reactions run where doses overlap, and are only analogues of those on a surface. The reaction was listed by rule, so the same pair may react faster in another way, and its molecules may never have been made. Each is taken as a monomer, though some, such as BH3 and many of Al's, dimerise. Formulas show which atoms are joined, and no multiple bonds.", "method": {"program": "PySCF 2.15.1, in Gaussian basis sets with density fitting. Elements beyond Kr have scalar-relativistic core potentials, and lighter ones no relativity.", "search": "The learned potential OrbMol-v2 searched each molecule's shapes, conformers and spins. It sought the path from random guesses with the bonds half made, and by drawing the free molecules together, and followed each saddle down on both sides. Isomers of one complex are taken to interconvert freely.", "structures": "The lowest few forms of each molecule and the lowest path's saddles were relaxed in ωB97X-D3(BJ), in def2-TZVP with def2-SVP on C and H. So were that path's intermediates, and the reactants' complex and the deepest one where the potential binds them by over 34 kJ/mol, in one whole spin. That functional also gave the harmonic vibrations (by finite differences), the dipoles, the Mayer bond orders and the Hirshfeld charges, whose free atoms are spherical, spin-restricted Hartree–Fock ones.", "energies": "Single points on those structures in def2-TZVPD, with no counterpoise correction. ωB97M-V is the main method, and each molecule has the spin that is lowest in it. Open shells are unrestricted, and so is a singlet saddle, pair's complex or molecule with a partly filled d shell, where ωB97X-D3(BJ) finds that lower. Those states were tested for stability only in that functional, from which the others start. The d⁰ molecules of Cr, Ru and Os were tested too, unless a doubt says otherwise, but are taken as open shells only where all four functionals prefer that by 8 kJ/mol or more, since exact exchange favours it. Other singlet molecules are restricted and untested. r²SCAN has no exact exchange, and usually puts barriers too low. Spin–orbit coupling is left out, but for the levels of free O, OH and halogen atoms, which are from separate first-order PBE0 runs in our DFT code.", "thermal_terms": "Ideal gases at 1 bar, of rigid rotors with unscaled harmonic vibrations, each in one conformer. The entropy of modes under about 100 cm⁻¹ is damped by Grimme's formula. All the methods share these terms.", "rates": "Transition-state theory from the free reactants over each saddle, with Eckart's tunnelling. That is in series with their meeting, as hard spheres 5 Å across, and with the products' parting, by detailed balance with such a meeting (or for a single product, with its falling apart at kT/h). They're forward rates, in the limit of high pressure, with any complex in a steady state. An error of 10 kJ/mol changes one eightfold at 300 °C. The shared entropies' error can be tenfold too, and isn't in the spread."}, "known_errors": ["Against measurements on small molecules, ωB97M-V missed three of our five marks. Its reaction enthalpies are off by 7 kJ/mol on average (8%) in 27 cases with no transition metal, which passed, and by 20 (24%) in 14 with one, which missed. Its 16 rates of abstraction are off threefold on average, which passed. Its 12 other rates are off twentyfold, and their changes between like cases by 106%, which missed. The worst are its only two of transition metals: Ti(NMe2)4 with NH3 is ten million times too slow, for no known reason, and Fe(CO)4 with H2, which changes spin, 20,000 times too fast. Its 20 activation energies are off by 7 kJ/mol (42%), which missed. In that order CCSD(T), which lacks that Ti case, is off by 6%, 16%, elevenfold, eightfold and 21%. Four more cases have no calculated rate. Nearly all the rates are of silanes and germanes, and none is of Mo, W, Ru, Rh or Ir, nor of an exchange between centres, a silylation, an addition to an oxo or a transfer of O.", "In 47 random cases with a rate, most of them small, a separate search from other random starts gave one over ten times higher in 1 (2%), by 300,000 times, and over ten times lower in 2.", "DFT refines only the potential's lowest saddle for a stage, unless that fails. "], "molecules": {"Ti(CH3)2Cp2": {"spin": "singlet", "reacting_bonds": ["Ti–C 2.36 Å, order 0.42; summed over that group's 5 donor atoms, 1.91"], "dipole_D": 1.65, "symmetry_number": 2}, "HCl": {"spin": "singlet", "reacting_bonds": ["H–Cl 1.28 Å, order 0.99"], "dipole_D": 1.26, "symmetry_number": 1}, "Ti(CH3)2CpCl": {"spin": "singlet", "reacting_bonds": ["Ti–Cl 2.23 Å, order 1.08"], "dipole_D": 2.97, "symmetry_number": 1}, "CpH": {"spin": "singlet", "reacting_bonds": ["H–C 1.11 Å, order 0.92"], "dipole_D": 0.49, "symmetry_number": 2}}, "reaction_enthalpy_at_298_K_kJ_mol": {"ωB97M-V": -22.1, "PW6B95-D3(BJ)": -12.1, "PBE0-D3(BJ)": -25.9, "r²SCAN-D4": -32.0, "range": "19.9 kJ/mol, 86% of their mean size", "signs": "agree"}, "of_which_zero_point_kJ_mol": -0.6, "reaction_entropy_at_298_K_J_mol_K": 62.5, "ωB97M-V_reaction_free_energy_at_1_bar_kJ_mol": {"100 °C": -45.4, "200 °C": -51.6, "300 °C": -57.6, "400 °C": -63.5}, "paths": [{"whole_spin": "singlet", "tries": 160, "path": "The lowest found. A lower one may exist.", "stages": [{"saddle_between": "the reactants' complex and the products' complex, by descents in DFT", "imaginary_mode_cm-1": "192i", "enthalpy_over_the_free_reactants_at_298_K_kJ_mol": {"ωB97M-V": 137.2, "PW6B95-D3(BJ)": 129.3, "PBE0-D3(BJ)": 124.9, "r²SCAN-D4": 116.8, "range": "20.4 kJ/mol, 16% of their mean size", "signs": "agree"}, "of_which_zero_point_kJ_mol": 4.7, "entropy_at_298_K_J_mol_K": -137.6, "parting": ["Ti–C 2.52 Å, order 0.23; summed over that group's 5 donor atoms, 1.06", "H–Cl 1.87 Å, order 0.29"], "forming": ["Ti–Cl 3.25 Å, order 0.33", "H–C 1.20 Å, order 0.62"], "charge_on_the_first_reactants_atoms_e": 0.38, "structure_Å": "Ti 0.00 0.00 0.00; C 1.11 0.85 1.56; H 1.23 1.92 1.33; H 2.11 0.42 1.71; H 0.51 0.75 2.48; C 1.87 0.28 -1.04; H 1.85 -0.07 -2.09; H 2.67 -0.26 -0.52; H 2.14 1.35 -1.04; C -0.23 2.41 -1.30; H 0.62 3.09 -1.36; C -1.18 2.40 -0.33; H -1.24 3.04 0.56; C -2.10 1.26 -0.57; H -3.18 1.47 -0.51; C -1.62 0.65 -1.82; H -2.11 -0.17 -2.34; C -0.50 1.33 -2.24; H 0.09 1.11 -3.13; C 0.76 -2.15 -0.55; H 1.57 -2.31 -1.26; C -0.62 -2.10 -0.85; H -1.05 -2.20 -1.84; C -1.33 -1.89 0.36; H -2.40 -1.76 0.49; C -0.38 -1.84 1.42; H -0.62 -1.63 2.45; C 0.90 -1.99 0.86; H 1.85 -1.96 1.40; Cl -2.17 0.59 2.34; H -2.11 0.66 0.47"}]}], "rates": {"°C": [100, 200, 300, 400], "log10_rate_constant_cm3_per_molecule_and_s": {"ωB97M-V": [-32.8, -28.6, -25.9, -23.9], "PW6B95-D3(BJ)": [-31.7, -27.8, -25.2, -23.3], "PBE0-D3(BJ)": [-31.1, -27.3, -24.8, -23.0], "r²SCAN-D4": [-30.0, -26.4, -24.0, -22.3], "range": [2.8, 2.2, 1.9, 1.6]}, "ωB97M-V_log10_chance_per_collision": [-23.4, -19.3, -16.6, -14.7], "ωB97M-V_limited_at_300_°C_by": "a saddle", "ωB97M-V_tunnelling_factor_at_the_highest_saddle": [1.0, 1.0, 1.0, 1.0]}, "doubts": ["Some of these results are doubtful; see the notes after them."], "notes_on_the_results": {"doubts": ["DFT didn't confirm the potential's lowest saddle for a stage of the singlet path, so the one given is from its next, which was up to 39 kJ/mol higher."]}, "run_times": ["search over shapes, conformers and spins, with the learned potential OrbMol-v2 (29 atoms): 190 s on 16 vCPUs (AMD EPYC).", "ωB97X-D3(BJ) relaxations and vibrations, and single points in four functionals, in PySCF, 2 runs (20 to 29 atoms): 1,767 to 4,002 s each on 8 vCPUs (AMD EPYC).", "search over shapes, conformers and spins, with the learned potential OrbMol-v2, 3 runs (2 to 20 atoms): 10 to 120 s each on 4 vCPUs (AMD EPYC).", "ωB97X-D3(BJ) relaxations and vibrations, and single points in four functionals, in PySCF, 2 runs (2 to 11 atoms): 8 to 154 s each on 4 vCPUs (AMD EPYC).", "search for a reaction's path, with the learned potential OrbMol-v2, 2 runs (31 atoms): 1,619 to 2,245 s each on 16 vCPUs (AMD EPYC).", "ωB97X-D3(BJ) saddle search and vibrations, and single points in four functionals, in PySCF (31 atoms): 16,115 s on 16 vCPUs (AMD EPYC)."]}